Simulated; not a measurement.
{"material": "Pm-3m NdCd(110) on I-42d MgSiAs₂(100)", "family": "metals on semiconductors and insulators", "design": {"substrate": "MgSiAs2", "film": "NdCd", "fit": 1}, "method": "One abrupt interface between two stoichiometric slabs in vacuum, at 0 K, with the film strained to the substrate. Indices are on the axes of each space group's standard setting. Each crystal was relaxed beforehand in r²SCAN+rVV10 in VASP. The learned potential PET-MAD ranked its faces and endings, and with D3 chose the arrangement, and but for magnetic metals and some other magnets set the film's thinning and inner displacements and each slab's far face, which DFT holds as they are. r²SCAN+rVV10 in our DFT code (PAW, 480 eV, dipole correction) relaxed up to 6 Å on each side of the interface, and the same atoms of each slab alone, for up to three pairs of endings. The values are those of the pair with the highest work of separation less the cost of its two cuts, which is the potential's less what the bare slabs gain in DFT. Band edges are those of the unstrained bulk crystals in HSE06, plus any spin–orbit shift from r²SCAN in VASP, lined up by the atoms' potentials in each slab's middle, and followed to the interface along any field there.", "check_against_measurements": {"summary": "The barriers were compared with published measurements on 249 pairs, whatever face was measured and with a pair's two barriers related by its measured gap, and were 0.45 eV off for electrons and 0.53 for holes (root mean square), with the largest misses on wide gaps. Their differences between two substrates under one metal beat predicting none, though for electrons only narrowly without the gaps of over 5 eV, but those between two metals on one substrate didn't: they were 0.44 eV off against 0.38, though 70% of those measured at 0.2 eV or more had the right sign. The works were compared with those of 62 pairs, mostly from liquid drops on ceramics or glass and then raised by 28% (the median by which the solid metals' calculated surface energies exceed their liquids' measured surface tensions), and were 0.76 J/m² too high on average, most of all on nitrides, SiC and diamond, and their differences were worse than predicting none (1.04 against 0.54 J/m²). The dipole is unchecked. Where two metals' barriers were calculated to differ by 0.65 eV or more, the measured difference was typically a third of that, so a ranking of metals is the calculation's, and may not hold in real contacts. The 25 electron barriers that were calculated at 0.6 eV or less, with 1.5 eV or more for holes, were 0.5 eV too low on average. About a fifth of the library was added after this comparison: most of its magnets, ordered alloys and semimetals, every crystal of over 24 atoms, and those with Pr, Nd or a noble gas. Eleven electron barriers with those metals, seven of them Cr's, were then 0.77 eV off, or 0.43 without Cr on BN, which was 2.2 eV too low. Three more were stopped unfinished.", "properties": {"electron barrier": {"bar": "missed, with an error in a change of substrate of 0.63 eV, against a bar of 0.40 and 1.31 for predicting no change", "least_change_taken_as_resolved": "0.65 eV"}, "hole barrier": {"bar": "missed, with an error in a change of substrate of 0.80 eV, against a bar of 0.40 and 1.71 for predicting no change", "least_change_taken_as_resolved": "0.8 eV"}}, "failed": {"a barrier's change between two metals on one substrate": "an error of 0.44 eV, against a bar of 0.40 and 0.38 for predicting no change", "work of separation": "an error in a change of 1.04 J/m², against a bar of 0.45 and 0.54 for predicting no change"}}, "warnings": ["The 4f electrons of Nd are held in the core, as for a trivalent atom, by pslibrary's PAW files with an added f projector that was set by agreement with VASP.", "Nothing tests how far the two crystals would react in time, or whether this interface could be grown. Other faces, endings or oxygen contents can give very different values."], "caution": "Some of these results are doubtful; see the notes after them.", "substrate": {"formula": "MgSiAs2", "space_group": "I-42d", "lattice_lengths_A": [5.901, 5.901, 10.67], "face": "(100)", "cells_in_the_ending": 1, "outer_planes_before_relaxing": "MgSi, As₃ at 1.4 Å, As at 1.7 Å, Mg₂Si₂ at 3.0 Å (the cut goes through a plane of Mg₂Si₂, and leaves it partly filled, with MgSi)", "on_the_relaxed_bare_face": "each element's outermost atom lies at a depth of 0.0 Å for Mg, 0.1 Å for As and 1.2 Å for Si", "hse06_gap_eV": 1.76, "r2scan_rvv10_gap_without_spin_orbit_coupling_eV": 1.47, "spin_orbit_coupling_included": true, "bare_ionisation_energy_eV": 5.4, "bare_electron_affinity_eV": 3.65}, "film": {"formula": "NdCd", "space_group": "Pm-3m", "lattice_lengths_A": [3.823, 3.823, 3.823], "face": "(110)", "cells_in_the_ending": 1, "outer_planes_before_relaxing": "NdCd, NdCd at 2.7 Å", "on_the_relaxed_bare_face": "each element's outermost atom lies at a depth of 0.0 Å for Nd and 0.0 Å for Cd", "note": "The lattice lengths are the unstrained crystal's, and the bare levels the strained film's.", "bare_work_function_eV": 3.5}, "fit": "6 cells of NdCd(110) on 2 of MgSiAs₂(100), with [1-10] along [001], in 125.9 Å² and 188 atoms; the film is strained by +2.9% and −1.3% in the plane and −1.5% along its normal", "values": {"electron_barrier_eV": 0.58, "hole_barrier_eV": 1.17, "work_of_separation_J_per_m2": 2.03, "shortest_distance_across_A": 2.59, "interface_dipole_eV": -0.73}, "standard_errors": {}, "definitions": {"electron_barrier_eV": "The substrate's conduction edge less the Fermi level.", "hole_barrier_eV": "The Fermi level less the substrate's valence edge.", "work_of_separation_J_per_m2": "The energy to part the interface into two relaxed slabs, with the film still strained.", "shortest_distance_across_A": "The shortest distance between an atom of the substrate and one of the film.", "interface_dipole_eV": "How far joining raises the film's levels against the substrate's, from where a common vacuum level puts them."}, "search": ["the learned potential PET-MAD, with D3's dispersion, relaxed 32 placings of 2 pairs of endings, and has a work of separation of 2.17 J/m² for this one", "MgSiAs₂ ends, before relaxing and in one cell of its face, in MgSi, As₃ at 1.4 Å, As at 1.7 Å, Mg₂Si₂ at 3.0 Å (the cut goes through a plane of Mg₂Si₂, and leaves it partly filled, with MgSi)", "NdCd ends, before relaxing and in one cell of its face, in NdCd, NdCd at 2.7 Å", "the potential has no spin, and was given La in place of Nd"], "other_endings": ["in the same DFT with MgSiAs₂ ending in As₂, Mg₂Si₂ at 1.5 Å, As₃ at 2.9 Å (the cut goes through a plane of As₄, and leaves it partly filled, with As₂), which ranks 0.38 J/m² behind: electron barrier 0.81 eV, hole barrier 0.95 eV, dipole −1.08 eV and work of separation 1.58 J/m², with a bare ionisation energy of 5.53 eV for MgSiAs₂ and Cd–As nearest across (its joined cell's furthest atom, of Mg, moved 2.69 Å; less sure, for a rearranged joined cell, the start of a reaction or of mixing and a slab that may have changed form)"], "bonding": "shortest distance across 2.59 Å (Cd–Si, the film's atom first); contacts within 1.17 times their covalent radii and 0.7 Å of both atoms' shortest: Cd–Si 2.4 per nm² at 2.59–2.77 Å, Cd–Mg 2.4 per nm² at 2.81–3.05 Å, Nd–As 10.3 per nm² at 2.88–3.31 Å, Cd–As 1.6 per nm² at 2.98–3.03 Å, Nd–Si 3.2 per nm² at 3.02–3.29 Å, Nd–Mg 3.2 per nm² at 3.45–3.48 Å", "structure": {"cell_A": [[0.0, 10.67, 0.0], [-11.802, 0.0, 0.0], [0.0, 0.0, 50.4]], "symbols": "Mg Si As As As As Mg Mg Si Si As As As As Mg Mg Si Si As As As As Mg Mg Si Si As As As As Mg Mg Si Si As As As As Mg Mg Si Si As As As As Mg Mg Si Si As As As As Mg Mg Si Si As As As As Mg Si Mg Si As As As As Mg Mg Si Si As As As As Mg Mg Si Si As As As As Mg Mg Si Si As As As As Mg Mg Si Si As As As As Mg Mg Si Si As As As As Mg Mg Si Si As As As As Mg Mg Si Si As As As As Mg Si Nd Cd Nd Cd Nd Cd Nd Cd Nd Cd Nd Cd Nd Cd Nd Cd Nd Cd Nd Cd Nd Cd Nd Cd Nd Cd Nd Cd Nd Cd Nd Cd Nd Cd Nd Cd Nd Cd Nd Cd Nd Cd Nd Cd Nd Cd Nd Cd Nd Cd Nd Cd Nd Cd Nd Cd Nd Cd Nd Cd", "substrate_atoms": 128, "positions_from_the_learned_potential_A": [[-5.49, 10.38, 8.68], [-6.63, 6.38, 7.08], [-0.79, 4.64, 8.57], [-4.94, 6.45, 8.79], [-3.84, 1.56, 8.56], [-1.71, 9.03, 8.86], [-2.89, 5.28, 10.11], [-5.72, 2.61, 10.11], [-2.95, 0.05, 10.11], [-6.03, 7.96, 10.3], [-4.45, 9.34, 11.42], [-1.65, 1.35, 11.64], [-1.34, 6.62, 11.75], [-4.41, 4.01, 11.87], [-5.9, 0.0, 13.15], [-2.95, 8.0, 13.15], [-5.9, 5.33, 13.15], [-2.95, 2.67, 13.15], [-1.48, 4.0, 14.41], [-4.64, 6.67, 14.62], [-4.21, 1.33, 14.62], [-1.48, 9.34, 14.84], [-2.95, 5.33, 16.1], [-5.9, 2.67, 16.1], [-2.95, 0.0, 16.1], [-5.9, 8.0, 16.1], [-4.43, 9.34, 17.36], [-1.69, 1.33, 17.57], [-1.26, 6.67, 17.57], [-4.43, 4.0, 17.79], [-5.9, 0.0, 19.05], [-2.95, 8.0, 19.05], [-5.9, 5.33, 19.05], [-2.95, 2.67, 19.05], [-1.48, 4.0, 20.31], [-4.64, 6.67, 20.52], [-4.21, 1.33, 20.52], [-1.48, 9.34, 20.74], [-2.95, 5.33, 22.0], [-5.9, 2.67, 22.0], [-2.95, 0.0, 22.0], [-5.9, 8.0, 22.0], [-4.43, 9.34, 23.26], [-1.69, 1.33, 23.47], [-1.26, 6.67, 23.47], [-4.43, 4.0, 23.69], [-5.9, 0.0, 24.95], [-2.95, 8.0, 24.95], [-5.9, 5.33, 24.95], [-2.95, 2.67, 24.95], [-1.41, 3.93, 26.25], [-4.66, 6.62, 26.49], [-4.25, 1.38, 26.43], [-1.53, 9.4, 26.49], [-2.84, 5.2, 27.97], [-5.86, 2.74, 27.96], [-3.02, 10.61, 27.8], [-6.12, 7.98, 27.79], [-4.54, 9.24, 28.95], [-1.89, 1.04, 29.54], [-1.2, 6.91, 29.47], [-4.79, 4.35, 29.72], [-3.87, 7.03, 30.17], [-2.64, 3.28, 30.19], [-11.39, 10.38, 8.68], [-0.72, 6.38, 7.08], [-6.69, 4.64, 8.57], [-10.84, 6.45, 8.79], [-9.75, 1.56, 8.56], [-7.61, 9.03, 8.86], [-8.8, 5.28, 10.11], [-11.62, 2.61, 10.11], [-8.85, 0.05, 10.11], [-0.13, 7.96, 10.3], [-10.35, 9.34, 11.42], [-7.55, 1.35, 11.64], [-7.24, 6.62, 11.75], [-10.31, 4.01, 11.87], [0.0, 0.0, 13.15], [-8.85, 8.0, 13.15], [0.0, 5.33, 13.15], [-8.85, 2.67, 13.15], [-7.38, 4.0, 14.41], [-10.54, 6.67, 14.62], [-10.11, 1.33, 14.62], [-7.38, 9.34, 14.84], [-8.85, 5.33, 16.1], [0.0, 2.67, 16.1], [-8.85, 0.0, 16.1], [0.0, 8.0, 16.1], [-10.33, 9.34, 17.36], [-7.59, 1.33, 17.57], [-7.16, 6.67, 17.57], [-10.33, 4.0, 17.79], [0.0, 0.0, 19.05], [-8.85, 8.0, 19.05], [0.0, 5.33, 19.05], [-8.85, 2.67, 19.05], [-7.38, 4.0, 20.31], [-10.54, 6.67, 20.52], [-10.11, 1.33, 20.52], [-7.38, 9.34, 20.74], [-8.85, 5.33, 22.0], [0.0, 2.67, 22.0], [-8.85, 0.0, 22.0], [0.0, 8.0, 22.0], [-10.33, 9.34, 23.26], [-7.59, 1.33, 23.47], [-7.16, 6.67, 23.47], [-10.33, 4.0, 23.69], [0.0, 0.0, 24.95], [-8.85, 8.0, 24.95], [0.0, 5.33, 24.95], [-8.85, 2.67, 24.95], [-7.35, 3.97, 26.2], [-10.53, 6.66, 26.49], [-10.15, 1.44, 26.52], [-7.45, 9.38, 26.51], [-8.73, 5.27, 27.91], [-0.06, 2.69, 28.23], [-8.79, 0.04, 27.86], [-0.12, 8.1, 27.77], [-10.55, 9.6, 29.03], [-7.29, 1.04, 29.44], [-7.42, 7.14, 29.56], [-10.08, 3.97, 29.81], [-10.21, 7.04, 29.83], [-8.71, 2.26, 30.94], [-4.42, 10.11, 43.32], [-6.39, 2.11, 43.01], [-4.43, 2.11, 40.36], [-6.39, 10.12, 40.68], [-4.42, 10.12, 37.69], [-6.39, 2.11, 37.69], [-4.48, 1.91, 35.05], [-6.54, 10.22, 34.22], [-4.47, 0.2, 31.33], [-6.55, 2.3, 32.56], [-4.42, 4.78, 43.32], [-6.39, 7.45, 43.01], [-4.43, 7.45, 40.36], [-6.39, 4.78, 40.68], [-4.42, 4.78, 37.69], [-6.39, 7.45, 37.69], [-4.57, 7.71, 35.12], [-6.51, 4.69, 34.89], [-4.18, 4.52, 32.6], [-5.94, 7.71, 32.33], [-8.36, 10.11, 43.32], [-10.32, 2.11, 43.01], [-8.36, 2.11, 40.36], [-10.32, 10.12, 40.68], [-8.36, 10.12, 37.69], [-10.32, 2.11, 37.69], [-8.59, 2.05, 34.84], [-10.41, 10.0, 34.42], [-8.49, 9.71, 31.36], [-10.82, 1.6, 32.33], [-8.36, 4.78, 43.32], [-10.32, 7.45, 43.01], [-8.36, 7.45, 40.36], [-10.32, 4.78, 40.68], [-8.36, 4.78, 37.69], [-10.32, 7.45, 37.69], [-8.24, 7.52, 35.03], [-10.28, 4.86, 34.66], [-7.96, 5.14, 31.65], [-10.3, 7.32, 32.71], [-0.49, 10.11, 43.32], [-2.45, 2.11, 43.01], [-0.49, 2.11, 40.36], [-2.45, 10.12, 40.68], [-0.49, 10.12, 37.69], [-2.46, 2.11, 37.69], [-0.44, 2.06, 35.12], [-2.38, 10.11, 34.35], [-0.66, 9.48, 31.36], [-2.02, 2.0, 32.53], [-0.49, 4.78, 43.32], [-2.45, 7.45, 43.01], [-0.49, 7.45, 40.36], [-2.45, 4.78, 40.68], [-0.49, 4.78, 37.69], [-2.46, 7.45, 37.69], [-0.55, 7.46, 35.11], [-2.3, 4.78, 35.05], [-0.46, 4.93, 31.68], [-2.68, 7.45, 32.72]], "relaxed_positions_A": [[-5.49, 10.38, 8.68], [-6.63, 6.38, 7.08], [-0.79, 4.64, 8.57], [-4.94, 6.45, 8.79], [-3.84, 1.56, 8.56], [-1.71, 9.03, 8.86], [-2.89, 5.28, 10.11], [-5.72, 2.61, 10.11], [-2.95, 0.05, 10.11], [-6.03, 7.96, 10.3], [-4.45, 9.34, 11.42], [-1.65, 1.35, 11.64], [-1.34, 6.62, 11.75], [-4.41, 4.01, 11.87], [-5.9, 0.0, 13.15], [-2.95, 8.0, 13.15], [-5.9, 5.33, 13.15], [-2.95, 2.67, 13.15], [-1.48, 4.0, 14.41], [-4.64, 6.67, 14.62], [-4.21, 1.33, 14.62], [-1.48, 9.34, 14.84], [-2.95, 5.33, 16.1], [-5.9, 2.67, 16.1], [-2.95, 0.0, 16.1], [-5.9, 8.0, 16.1], [-4.43, 9.34, 17.36], [-1.69, 1.33, 17.57], [-1.26, 6.67, 17.57], [-4.43, 4.0, 17.79], [-5.9, 0.0, 19.05], [-2.95, 8.0, 19.05], [-5.9, 5.33, 19.05], [-2.95, 2.67, 19.05], [-1.48, 4.0, 20.31], [-4.64, 6.67, 20.52], [-4.21, 1.33, 20.52], [-1.48, 9.34, 20.74], [-2.95, 5.33, 22.0], [-5.9, 2.67, 22.0], [-2.95, 0.0, 22.0], [-5.9, 8.0, 22.0], [-4.43, 9.34, 23.26], [-1.69, 1.33, 23.47], [-1.26, 6.67, 23.47], [-4.43, 4.0, 23.69], [-5.9, 0.0, 24.95], [-2.95, 8.0, 24.95], [-5.9, 5.33, 24.95], [-2.95, 2.67, 24.95], [-1.41, 3.93, 26.24], [-4.68, 6.65, 26.48], [-4.25, 1.39, 26.42], [-1.52, 9.4, 26.51], [-2.81, 5.28, 27.94], [-5.83, 2.73, 27.99], [-3.02, 10.61, 27.8], [-6.12, 8.0, 27.83], [-4.56, 9.29, 28.96], [-1.99, 1.02, 29.64], [-1.22, 6.99, 29.56], [-4.73, 4.41, 29.67], [-3.91, 7.07, 30.14], [-2.58, 3.38, 30.09], [-11.39, 10.38, 8.68], [-0.72, 6.38, 7.08], [-6.69, 4.64, 8.57], [-10.84, 6.45, 8.79], [-9.75, 1.56, 8.56], [-7.61, 9.03, 8.86], [-8.8, 5.28, 10.11], [-11.62, 2.61, 10.11], [-8.85, 0.05, 10.11], [-0.13, 7.96, 10.3], [-10.35, 9.34, 11.42], [-7.55, 1.35, 11.64], [-7.24, 6.62, 11.75], [-10.31, 4.01, 11.87], [0.0, 0.0, 13.15], [-8.85, 8.0, 13.15], [0.0, 5.33, 13.15], [-8.85, 2.67, 13.15], [-7.38, 4.0, 14.41], [-10.54, 6.67, 14.62], [-10.11, 1.33, 14.62], [-7.38, 9.34, 14.84], [-8.85, 5.33, 16.1], [0.0, 2.67, 16.1], [-8.85, 0.0, 16.1], [0.0, 8.0, 16.1], [-10.33, 9.34, 17.36], [-7.59, 1.33, 17.57], [-7.16, 6.67, 17.57], [-10.33, 4.0, 17.79], [0.0, 0.0, 19.05], [-8.85, 8.0, 19.05], [0.0, 5.33, 19.05], [-8.85, 2.67, 19.05], [-7.38, 4.0, 20.31], [-10.54, 6.67, 20.52], [-10.11, 1.33, 20.52], [-7.38, 9.34, 20.74], [-8.85, 5.33, 22.0], [0.0, 2.67, 22.0], [-8.85, 0.0, 22.0], [0.0, 8.0, 22.0], [-10.33, 9.34, 23.26], [-7.59, 1.33, 23.47], [-7.16, 6.67, 23.47], [-10.33, 4.0, 23.69], [0.0, 0.0, 24.95], [-8.85, 8.0, 24.95], [0.0, 5.33, 24.95], [-8.85, 2.67, 24.95], [-7.33, 3.96, 26.21], [-10.55, 6.67, 26.49], [-10.15, 1.45, 26.53], [-7.46, 9.37, 26.51], [-8.7, 5.31, 27.92], [-0.12, 2.65, 28.29], [-8.8, 0.04, 27.86], [-0.13, 8.11, 27.82], [-10.55, 9.62, 29.06], [-7.28, 1.02, 29.45], [-7.43, 7.2, 29.63], [-10.07, 3.98, 29.78], [-10.22, 7.04, 29.88], [-8.71, 2.26, 30.89], [-4.41, 10.07, 43.15], [-6.37, 2.07, 42.85], [-4.41, 2.07, 40.19], [-6.37, 10.08, 40.51], [-4.41, 10.08, 37.52], [-6.37, 2.07, 37.52], [-4.45, 1.91, 34.88], [-6.57, 10.17, 34.17], [-4.45, -0.01, 31.52], [-6.48, 2.28, 32.45], [-4.41, 4.74, 43.15], [-6.37, 7.41, 42.85], [-4.41, 7.41, 40.19], [-6.37, 4.74, 40.51], [-4.41, 4.74, 37.52], [-6.37, 7.41, 37.52], [-4.51, 7.59, 34.89], [-6.5, 4.64, 34.82], [-4.23, 4.56, 32.5], [-6.05, 7.63, 32.24], [-8.34, 10.07, 43.15], [-10.3, 2.07, 42.85], [-8.34, 2.07, 40.19], [-10.3, 10.08, 40.51], [-8.34, 10.08, 37.52], [-10.31, 2.07, 37.52], [-8.53, 2.06, 34.78], [-10.35, 9.96, 34.35], [-8.51, 9.69, 31.36], [-10.78, 1.71, 32.36], [-8.34, 4.74, 43.15], [-10.3, 7.41, 42.85], [-8.34, 7.41, 40.19], [-10.3, 4.74, 40.51], [-8.34, 4.74, 37.52], [-10.31, 7.41, 37.52], [-8.23, 7.44, 34.92], [-10.28, 4.82, 34.52], [-8.05, 5.09, 31.72], [-10.33, 7.32, 32.67], [-0.47, 10.07, 43.15], [-2.44, 2.07, 42.85], [-0.48, 2.07, 40.19], [-2.43, 10.08, 40.51], [-0.47, 10.08, 37.52], [-2.44, 2.07, 37.52], [-0.45, 2.04, 35.0], [-2.37, 10.07, 34.31], [-0.58, 9.62, 31.46], [-2.08, 2.06, 32.48], [-0.47, 4.74, 43.15], [-2.44, 7.41, 42.85], [-0.48, 7.41, 40.19], [-2.43, 4.74, 40.51], [-0.47, 4.74, 37.52], [-2.44, 7.41, 37.52], [-0.52, 7.41, 35.01], [-2.26, 4.71, 34.88], [-0.4, 4.86, 31.7], [-2.53, 7.39, 32.59]], "largest_force_eV_per_A": 0.073}, "notes_on_the_results": {"known_limit": "Against measurements of liquid metals on crystals with a gap, this method's works of separation did worse than predicting no change. They are those of ideal, clean faces, and can be many times the measured ones, above all on diamond, SiC and nitrides. Our DFT code often warns that a k-mesh, which is shifted off Γ, lacks the crystal's symmetry. For 107 bulk crystals with that warning, the HSE06 gaps were within 0.1 eV of VASP's. Its effect on the slabs is untested. ", "warnings": ["MgSiAs₂'s bare levels, and so the dipole, are those of its partly filled plane, and may be far from a real surface's. So may the line-up, where the crystals hardly bond.", "The joined cell has rearranged, moving an atom of Mg in MgSiAs₂ by 1.9 Å, and another search could end elsewhere.", "Alone, the slab of MgSiAs₂ has rearranged, moving an atom of Si by 2.1 Å. Its bare levels are that slab's, and the work is measured against it.", "In the joined cell, through much of the slab of NdCd, some distances between neighbours have changed by about 0.3 Å beyond any strain, so it may no longer have the structure that is named."]}, "run_times": ["structure search with the learned potential PET-MAD and D3 (188 atoms): 413 s on 16 vCPUs (AMD EPYC).", "r²SCAN+rVV10 potentials and edges of a bulk crystal in our DFT code (8 atoms): 14 s on 16 vCPUs (Intel Xeon).", "HSE06 band edges of a bulk crystal in our DFT code (8 atoms): 16 s on 16 vCPUs (AMD EPYC).", "r²SCAN+rVV10 relaxation of a slab in our DFT code, 5 runs (60 to 188 atoms): 102 to 1,744 s each on 16 vCPUs (AMD EPYC, Intel Xeon).", "r²SCAN+rVV10 single point of a slab in our DFT code, 2 runs (188 atoms): 450 to 1,221 s each on 60 vCPUs (AMD EPYC, Intel Xeon).", "r²SCAN+rVV10 single point of a slab in our DFT code, 3 runs (60 to 128 atoms): 95 to 295 s each on 16 vCPUs (Intel Xeon)."]}